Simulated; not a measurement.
{"formula": "V6Mo3Mn", "space_group": "P2_1/m", "property": "orbital make-up of the electronic states", "method": {"name": "r²SCAN, with Löwdin's projections of the states", "program": "our DFT code", "known_error": "In our tests on 61 crystals, our DFT code and VASP agreed within 0.05 eV on a centre and 1 point on a share nine times in ten, but another choice of orbitals often changes a share by 10 to 60% of itself, and typically moves a centre by 0.1 eV, or by 0.3 for an early metal's d and 0.7 for a metal's p."}, "notes": ["Our DFT code projects the states on free atoms' orbitals, made orthogonal by Löwdin's method, and our own script averages over energy, so counts and shares are approximate.", "A shell's centre is the mean energy of the middle 80% of its filled states, over all its element's atoms, and its marks are the means around their 10% and 90% points. Its count includes its share of the bonds, so a formally empty shell has one too.", "Energies are from the Fermi level, and states are counted down to −12 eV, or −17 for V 3d and Mo 4d. A shell may have gaps between its marks, so its centre is a mean and needn't be a level. Weight in a distant band can pull a mark far out, and the centre too.", "Densities of states are of both spins, and are converged to about 5%, except beside narrow peaks and in dips. Those at the Fermi level are averaged over about 0.1 eV, so beside a steep edge they take in its tail.", "The rest of the states lies in shells that aren't named, such as most elements' outer s, or in no orbital, as between the atoms. Most metals' empty p shells aren't projected on, so their neighbours' counts and shares take in part of that weight.", "The remaining notes are on the crystal's structure and ground state.", "r²SCAN can give a metal moments that are too large, or that the real one lacks, and can choose the wrong order."], "values": {"filled_shells": {"V 3d": {"electrons_per_atom": 3.9, "centre_eV": -1.58, "lower_mark_eV": -3.4, "upper_mark_eV": -0.3}, "Mo 4d": {"electrons_per_atom": 5.4, "centre_eV": -2.23, "lower_mark_eV": -3.8, "upper_mark_eV": -0.6}, "Mn 3d": {"electrons_per_atom": 5.8, "centre_eV": -2.26, "lower_mark_eV": -3.5, "upper_mark_eV": -0.7}}, "states_at_the_fermi_level_per_eV_per_atom": 0.81, "mean_states_per_eV_per_atom_in_ranges_from_the_fermi_level": {"−1.5 to 0 eV": 1.39, "−0.3 to 0 eV": 1.03, "0 to 0.3 eV": 0.65, "0 to 1.5 eV": 0.72}, "shares_at_the_fermi_level_percent": {"V 3d": 61, "Mo 4d": 16, "Mn 3d": 6, "the rest": 16}, "states_at_the_fermi_level_per_eV_per_atom_of_its_element": {"V 3d": 0.82, "Mo 4d": 0.44, "Mn 3d": 0.51}}, "structure": {"cell": {"a": 7.416, "b": 4.257, "c": 9.11, "beta": 106.01}, "sites": [["V", "2e", 0.0499, 0.25, 0.3978], ["V", "2e", 0.2545, 0.25, 0.9992], ["V", "2e", 0.352, 0.25, 0.2923], ["V", "2e", 0.4508, 0.25, 0.6005], ["V", "2e", 0.6462, 0.25, 0.1975], ["V", "2e", 0.8493, 0.25, 0.8036], ["Mo", "2e", 0.1543, 0.25, 0.7007], ["Mo", "2e", 0.7449, 0.25, 0.5037], ["Mo", "2e", 0.9497, 0.25, 0.1002], ["Mn", "2e", 0.5493, 0.25, 0.9037]], "relaxed_in": "r²SCAN", "starting_structure": "a guess, made by putting other elements into a known structure and scaling its cell"}, "ground_state": {"method": "r²SCAN", "program": "our DFT code", "energy_above_hull_meV_per_atom": 35, "magnetic_order": "antiferromagnetic"}, "notes_on_the_results": {"notes": ["Within 1.5 eV of the Fermi level the density of states, per eV and atom and averaged over about 0.1 eV, is highest (1.63) at −0.65 eV. Within 1.5 eV of the Fermi level it is lowest (0.46) at +0.45 eV."]}, "run_times": {"this_property": ["Our DFT code, r²SCAN single point with density of states (40 atoms, 96 k-points, 640-point k-mesh for the density of states, spin-polarised): 32 min on 16 vCPUs (Intel Xeon)."]}}